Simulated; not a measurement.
{"formula": "Li7N2At", "space_group": "R3m", "property": "orbital make-up of the electronic states", "method": {"name": "r²SCAN, with Löwdin's projections of the states", "program": "our DFT code", "known_error": "In our tests on 61 crystals, our DFT code and VASP agreed within 0.05 eV on a centre and 1 point on a share nine times in ten, but another choice of orbitals often changes a share by 10 to 60% of itself, and typically moves a centre by 0.1 eV, or by 0.3 for an early metal's d and 0.7 for a metal's p."}, "notes": ["Our DFT code projects the states on free atoms' orbitals, made orthogonal by Löwdin's method, and our own script averages over energy, so counts and shares are approximate.", "A shell's centre is the mean energy of the middle 80% of its filled states, over all its element's atoms, and its marks are the means around their 10% and 90% points. Its count includes its share of the bonds, so a formally empty shell has one too.", "What a shell has below the lowest energy that is counted, as in the 2s bands of N, O and F, is left out, so its count can be short.", "Energies are from the valence-band top, and states are counted down to −12 eV. A shell may have gaps between its marks, so its centre is a mean and needn't be a level. Weight in a distant band can pull a mark far out, and the centre too.", "The shares of the highest filled and the lowest empty state are means over any states that are degenerate with them. Those within 0.3 eV can differ, since a flatter band nearby can outweigh that state.", "These states are calculated without spin–orbit coupling, which would split At 6p.", "The remaining notes are on the crystal's structure and ground state.", "Nearly all the compounds of At from which the hull is built are copies of like elements' compounds, so a missing competing phase is likelier than usual.", "Spin–orbit coupling, left out unless a result names it, is strong in At. In our r²SCAN tests it raised four astatides' formation energies by 0.2 eV per At atom, lowered KAtF₄'s by as much, and narrowed the astatides' gaps by up to 0.9 eV.", "The gap in r²SCAN is typically 20 to 30% too narrow, by our tests."], "caution": "Some of these results are doubtful; see the notes after them.", "values": {"filled_shells": {"N 2p": {"electrons_per_atom": 5.0, "centre_eV": -0.63, "lower_mark_eV": -1.4, "upper_mark_eV": -0.1}, "At 6p": {"electrons_per_atom": 5.5, "centre_eV": -3.34, "lower_mark_eV": -4.1, "upper_mark_eV": -2.1}}, "shares_within_0.3_eV_of_the_valence_band_top_percent": {"N 2p": 88, "At 6p": 3, "the rest": 10}, "shares_within_0.3_eV_of_the_conduction_band_bottom_percent": {"N 2p": 5, "At 6p": 1, "the rest": 94}, "shares_of_the_highest_filled_state_percent": {"N 2p": 88, "At 6p": 3, "the rest": 9}, "shares_of_the_lowest_empty_state_percent": {"N 2p": 1, "the rest": 99}}, "structure": {"cell": {"a": 7.337, "c": 18.078}, "sites": [["Li", "3a", 0, 0, 0], ["Li", "3a", 0, 0, 0.1137], ["Li", "9b", 0.1154, 0.8846, 0.4113], ["Li", "9b", 0.1406, 0.8594, 0.1758], ["Li", "9b", 0.1733, 0.8267, 0.7247], ["Li", "9b", 0.2128, 0.7872, 0.9611], ["N", "3a", 0, 0, 0.2257], ["N", "9b", 0.1538, 0.8462, 0.0628], ["At", "3a", 0, 0, 0.6015], ["At", "3a", 0, 0, 0.8416]], "relaxed_in": "r²SCAN", "starting_structure": "a guess, made by putting other elements into another crystal's structure, with its cell estimated from like compounds, by learned potentials and a fit to DFT's volumes"}, "ground_state": {"method": "r²SCAN", "program": "our DFT code", "energy_above_hull_meV_per_atom": 0, "magnetic_order": "none"}, "notes_on_the_results": {"notes": ["The rest of the states lies in shells that aren't named, such as most elements' outer s, or in no orbital, as between the atoms. At the conduction-band bottom it is so large that the named shells are a poor description. Most metals' empty p shells aren't projected on, so their neighbours' counts and shares take in part of that weight.", "The remaining notes are on the crystal's structure and ground state.", "The crystal's relaxation began in space group Cm with 20 atoms in the primitive cell, and ended within 0.03 Å of the higher symmetry of space group R3m."]}, "run_times": {"this_property": ["Our DFT code, r²SCAN single point with density of states (20 atoms, 100 k-points, 1,089-point k-mesh for the density of states): 49 s on 16 vCPUs (AMD EPYC)."]}}